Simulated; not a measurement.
{"formula": "BaAtF", "space_group": "P4/nmm", "property": "orbital make-up of the electronic states", "method": {"name": "r²SCAN+rVV10, with Löwdin's projections of the states", "program": "our DFT code", "known_error": "In our tests on 61 crystals, our DFT code and VASP agreed within 0.05 eV on a centre and 1 point on a share nine times in ten, but another choice of orbitals often changes a share by 10 to 60% of itself, and typically moves a centre by 0.1 eV, or by 0.3 for an early metal's d and 0.7 for a metal's p."}, "notes": ["Our DFT code projects the states on free atoms' orbitals, made orthogonal by Löwdin's method, and our own script averages over energy, so counts and shares are approximate.", "A shell's centre is the mean energy of the middle 80% of its filled states, over all its element's atoms, and its marks are the means around their 10% and 90% points. Its count includes its share of the bonds, so a formally empty shell has one too.", "What a shell has below the lowest energy that is counted, as in the 2s bands of N, O and F, is left out, so its count can be short.", "Energies are from the valence-band top, and states are counted down to −12 eV, or −17 for Ba 5p. A shell may have gaps between its marks, so its centre is a mean and needn't be a level. Weight in a distant band can pull a mark far out, and the centre too.", "The shares of the highest filled and the lowest empty state are means over any states that are degenerate with them. Those within 0.3 eV can differ, since a flatter band nearby can outweigh that state.", "The rest of the states lies in shells that aren't named, such as most elements' outer s, or in no orbital, as between the atoms. Most metals' empty p shells aren't projected on, so their neighbours' counts and shares take in part of that weight.", "The empty d shell of Ba is projected on for the shares, and not for the counts.", "The d shell of Ba is wide enough to take in part of the neighbours' states, so its weight in the filled states can be too high.", "These states are calculated without spin–orbit coupling, which would split At 6p and Ba 5p.", "The remaining notes are on the crystal's structure and ground state.", "Nearly all the compounds of At from which the hull is built are copies of like elements' compounds, so a missing competing phase is likelier than usual.", "Spin–orbit coupling, left out unless a result names it, is strong in At. In our r²SCAN tests it raised four astatides' formation energies by 0.2 eV per At atom, lowered KAtF₄'s by as much, and narrowed the astatides' gaps by up to 0.9 eV.", "The gap in r²SCAN+rVV10 is typically 20 to 30% too narrow, by our tests.", "With spin–orbit coupling a gap in r²SCAN+rVV10 is usually too narrow, so it needn't be nearer the real one than the gap without."], "values": {"filled_shells": {"Ba 5p": {"electrons_per_atom": 6.0, "centre_eV": -11.81, "lower_mark_eV": -12.0, "upper_mark_eV": -11.4}, "At 6p": {"electrons_per_atom": 5.7, "centre_eV": -1.01, "lower_mark_eV": -2.0, "upper_mark_eV": -0.3}, "F 2p": {"electrons_per_atom": 5.8, "centre_eV": -4.12, "lower_mark_eV": -4.3, "upper_mark_eV": -3.8}}, "shares_within_0.3_eV_of_the_valence_band_top_percent": {"At 6p": 90, "Ba 5d": 6, "F 2p": 2, "the rest": 2}, "shares_within_0.3_eV_of_the_conduction_band_bottom_percent": {"Ba 5d": 72, "At 6p": 1, "F 2p": 1, "the rest": 27}, "shares_of_the_highest_filled_state_percent": {"At 6p": 92, "Ba 5d": 4, "F 2p": 2, "the rest": 2}, "shares_of_the_lowest_empty_state_percent": {"Ba 5d": 74, "the rest": 26}}, "structure": {"origin_choice": 2, "cell": {"a": 4.683, "c": 8.255}, "sites": [["Ba", "2c", 0.25, 0.25, 0.159], ["At", "2c", 0.25, 0.25, 0.6537], ["F", "2a", 0.75, 0.25, 0]], "relaxed_in": "r²SCAN+rVV10", "starting_structure": "a guess, made by putting other elements into another crystal's structure, with its cell estimated from like compounds, by learned potentials and a fit to DFT's volumes"}, "ground_state": {"method": "r²SCAN+rVV10", "program": "our DFT code", "energy_above_hull_meV_per_atom": 0, "magnetic_order": "none"}, "notes_on_the_results": {"notes": ["The highest energy at which Ba 5p holds most of the states is −11.58 eV, and the next band begins 7.10 eV above that."]}, "run_times": {"this_property": ["Our DFT code, r²SCAN+rVV10 single point with density of states, 2 runs (6 atoms, 108 k-points, 1,008-point k-mesh for the density of states): 14 to 15 s each on 16 vCPUs (Intel Xeon).", "Of these, the runs added for the analysis of the shells (methods run: r²SCAN+rVV10) used 4.0 vCPU-minutes.", "Of these, the runs added for the analysis of the band edges (methods run: r²SCAN+rVV10) used 3.7 vCPU-minutes.", "A calculation may also rest on runs that weren't added for it."]}}